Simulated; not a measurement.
{"material": "Fm-3m ThN(100) on Pbca HfO₂(010)", "family": "metals on semiconductors and insulators", "design": {"substrate": "HfO2 Pbca", "film": "ThN", "fit": 1}, "method": "One abrupt interface between two stoichiometric slabs in vacuum, at 0 K, with the film strained to the substrate. Each crystal was relaxed beforehand in r²SCAN+rVV10 in VASP. The learned potential PET-MAD ranked its faces and endings, and with D3 chose the arrangement, and but for a ferromagnet set the film's thinning and inner displacements and each slab's far face, which DFT holds as they are. r²SCAN+rVV10 in our DFT code (PAW, 480 eV, dipole correction) relaxed up to 6 Å on each side of the interface, and the same atoms of each slab alone, for up to three pairs of endings. The values are those of the pair with the highest work of separation less what its two cuts cost in the potential. Band edges are those of the unstrained bulk crystals in HSE06, plus any spin–orbit shift from r²SCAN in VASP, lined up by the atoms' potentials in each slab's middle, and followed to the interface along any field there.", "check_against_measurements": {"summary": "The barriers were compared with published measurements on 249 pairs, whatever face was measured and with a pair's two barriers related by its measured gap, and were 0.45 eV off for electrons and 0.53 for holes (root mean square), with the largest misses on wide gaps. Their differences between two substrates under one metal beat predicting none, though for electrons only narrowly without the gaps of over 5 eV, but those between two metals on one substrate didn't: they were 0.44 eV off against 0.38, though 70% of those measured at 0.2 eV or more had the right sign. The works were compared with those of 62 pairs, mostly from liquid drops on ceramics or glass and then raised by 28% (the median by which the solid metals' calculated surface energies exceed their liquids' measured surface tensions), and were 0.76 J/m² too high on average, most of all on nitrides, SiC and diamond, and their differences were worse than predicting none (1.04 against 0.54 J/m²). The dipole is unchecked. Where two metals' barriers were calculated to differ by 0.65 eV or more, the measured difference was typically a third of that, so a ranking of metals is the calculation's, and may not hold in real contacts. The 25 electron barriers that were calculated at 0.6 eV or less, with 1.5 eV or more for holes, were 0.5 eV too low on average. About a fifth of the library was added after this comparison: most of its magnets, ordered alloys and semimetals, every crystal of over 24 atoms, and those with Pr, Nd or a noble gas. Eleven electron barriers with those metals, seven of them Cr's, were then 0.77 eV off, or 0.43 without Cr on BN, which was 2.2 eV too low. Three more were stopped unfinished.", "properties": {"electron barrier": {"bar": "missed, with an error in a change of substrate of 0.63 eV, against a bar of 0.40 and 1.31 for predicting no change", "least_change_taken_as_resolved": "0.65 eV"}, "hole barrier": {"bar": "missed, with an error in a change of substrate of 0.80 eV, against a bar of 0.40 and 1.71 for predicting no change", "least_change_taken_as_resolved": "0.8 eV"}}, "failed": {"a barrier's change between two metals on one substrate": "an error of 0.44 eV, against a bar of 0.40 and 0.38 for predicting no change", "work of separation": "an error in a change of 1.04 J/m², against a bar of 0.45 and 0.54 for predicting no change"}}, "known_limit": "Against measurements of liquid metals on crystals with a gap, this method's works of separation did worse than predicting no change. They are those of ideal, clean faces, and can be many times the measured ones, above all on diamond, SiC and nitrides.", "warnings": ["Nothing tests whether the two crystals would react, or whether this interface could be grown. Other faces, endings or oxygen contents can give very different values."], "substrate": {"formula": "HfO2", "space_group": "Pbca", "lattice_lengths_A": [5.037, 9.968, 5.214], "face": "(010)", "cells_in_the_ending": 1, "outer_planes_before_relaxing": "O₂, Hf₂ at 0.9 Å, O₂ at 1.8 Å, O₂ at 2.3 Å", "hse06_gap_eV": 6.01, "spin_orbit_coupling_included": true, "bare_ionisation_energy_eV": 8.65, "bare_electron_affinity_eV": 2.64}, "film": {"formula": "ThN", "space_group": "Fm-3m", "lattice_lengths_A": [5.16, 5.16, 5.16], "face": "(100)", "cells_in_the_ending": 1, "outer_planes_before_relaxing": "ThN, ThN at 2.6 Å", "bare_work_function_eV": 2.42}, "fit": "2 cells of ThN(100) on 1 of HfO₂(010), with [010] along [100], in 26.3 Å² and 68 atoms; the film is strained by +1.0% and −2.4% in the plane and +0.8% along its normal", "values": {"electron_barrier_eV": 1.33, "hole_barrier_eV": 4.68, "work_of_separation_J_per_m2": 2.59, "shortest_distance_across_A": 2.5, "interface_dipole_eV": -1.55}, "standard_errors": {}, "definitions": {"electron_barrier_eV": "The substrate's conduction edge less the Fermi level.", "hole_barrier_eV": "The Fermi level less the substrate's valence edge.", "work_of_separation_J_per_m2": "The energy to part the interface into two relaxed slabs, with the film still strained.", "shortest_distance_across_A": "The shortest distance between an atom of the substrate and one of the film.", "interface_dipole_eV": "How far joining raises the film's levels against the substrate's, from where a common vacuum level puts them."}, "search": ["the learned potential PET-MAD, with D3's dispersion, relaxed 32 placings, and has a work of separation of 2.59 J/m² for this one", "HfO₂ ends, before relaxing and in one cell of its face, in O₂, Hf₂ at 0.9 Å, O₂ at 1.8 Å, O₂ at 2.3 Å", "ThN ends, before relaxing and in one cell of its face, in ThN, ThN at 2.6 Å"], "other_endings": [], "bonding": "shortest distance across 2.50 Å (Th–O, the film's atom first); contacts within 1.17 times their covalent radii and 0.7 Å of both atoms' shortest: Th–O 15.2 per nm² at 2.50–2.52 Å", "structure": {"cell_A": [[5.037, 0.0, 0.0], [0.0, 5.214, 0.0], [0.0, 0.0, 44.8]], "symbols": "O O Hf Hf O O O O Hf Hf O O O O Hf Hf O O O O Hf Hf O O O O Hf Hf O O O O Hf Hf O O O O Hf Hf O O O O Hf Hf O O Th N Th N Th N Th N Th N Th N Th N Th N Th N Th N", "substrate_atoms": 48, "positions_from_the_learned_potential_A": [[4.57, 4.41, 6.62], [2.06, 3.42, 6.62], [3.69, 2.94, 7.63], [1.17, 4.88, 7.63], [2.49, 1.2, 8.44], [5.0, 1.41, 8.44], [2.56, 3.92, 9.05], [0.04, 3.9, 9.05], [1.27, 2.38, 9.89], [3.79, 0.23, 9.89], [0.63, 0.66, 10.83], [3.15, 1.95, 10.83], [3.17, 4.57, 11.64], [0.65, 3.25, 11.64], [3.81, 2.79, 12.58], [1.29, 5.03, 12.58], [5.02, 1.24, 13.5], [2.51, 1.36, 13.5], [0.01, 3.97, 13.97], [2.53, 3.85, 13.97], [1.23, 2.42, 14.88], [3.75, 0.18, 14.88], [1.86, 0.64, 15.82], [4.37, 1.96, 15.82], [4.37, 4.57, 16.63], [1.86, 3.25, 16.63], [3.75, 2.79, 17.57], [1.23, 5.03, 17.57], [2.53, 1.24, 18.48], [0.01, 1.36, 18.48], [2.51, 3.97, 18.95], [5.02, 3.85, 18.95], [1.29, 2.42, 19.87], [3.81, 0.18, 19.87], [0.61, 0.68, 20.88], [3.13, 1.93, 20.88], [3.15, 4.55, 21.63], [0.63, 3.27, 21.63], [3.83, 2.79, 22.55], [1.31, 5.03, 22.55], [0.03, 1.33, 23.56], [2.55, 1.28, 23.56], [0.07, 4.0, 23.98], [2.59, 3.82, 23.98], [1.28, 2.42, 24.9], [3.8, 0.19, 24.9], [2.53, 1.31, 26.12], [0.01, 1.29, 26.12], [1.27, 5.21, 38.18], [1.26, 2.61, 38.1], [1.26, 2.6, 35.64], [1.26, 5.21, 35.78], [1.26, 5.21, 33.12], [1.26, 2.61, 33.12], [1.26, 2.61, 30.58], [1.26, 0.02, 30.47], [1.26, 5.21, 27.83], [1.26, 2.8, 28.27], [3.79, 2.6, 38.18], [3.78, 0.0, 38.1], [3.78, 5.21, 35.64], [3.78, 2.6, 35.78], [3.78, 2.61, 33.12], [3.78, 5.21, 33.12], [3.78, 5.2, 30.58], [3.78, 2.59, 30.46], [3.78, 2.6, 27.83], [3.78, 5.02, 28.27]], "relaxed_positions_A": [[4.57, 4.41, 6.62], [2.06, 3.42, 6.62], [3.69, 2.94, 7.63], [1.17, 4.88, 7.63], [2.49, 1.2, 8.44], [5.0, 1.41, 8.44], [2.56, 3.92, 9.05], [0.04, 3.9, 9.05], [1.27, 2.38, 9.89], [3.79, 0.23, 9.89], [0.63, 0.66, 10.83], [3.15, 1.95, 10.83], [3.17, 4.57, 11.64], [0.65, 3.25, 11.64], [3.81, 2.79, 12.58], [1.29, 5.03, 12.58], [5.02, 1.24, 13.5], [2.51, 1.36, 13.5], [0.01, 3.97, 13.97], [2.53, 3.85, 13.97], [1.23, 2.42, 14.88], [3.75, 0.18, 14.88], [1.86, 0.64, 15.82], [4.37, 1.96, 15.82], [4.37, 4.57, 16.63], [1.86, 3.25, 16.63], [3.75, 2.79, 17.57], [1.23, 5.03, 17.57], [2.53, 1.24, 18.48], [0.01, 1.36, 18.48], [2.51, 3.97, 18.95], [5.02, 3.85, 18.95], [1.29, 2.42, 19.87], [3.81, 0.18, 19.87], [0.64, 0.66, 20.82], [3.16, 1.95, 20.82], [3.17, 4.56, 21.6], [0.65, 3.26, 21.6], [3.83, 2.78, 22.56], [1.31, 5.04, 22.56], [0.03, 1.33, 23.54], [2.55, 1.28, 23.54], [0.05, 4.0, 23.92], [2.57, 3.82, 23.92], [1.28, 2.44, 24.92], [3.8, 0.16, 24.92], [2.53, 1.32, 26.09], [0.01, 1.29, 26.09], [1.27, 5.21, 38.3], [1.27, 2.61, 38.22], [1.27, 2.6, 35.76], [1.27, 5.21, 35.91], [1.27, 5.21, 33.25], [1.27, 2.6, 33.25], [1.27, 2.61, 30.65], [1.27, 0.01, 30.5], [1.27, 5.21, 27.83], [1.26, 2.75, 28.35], [3.79, 2.6, 38.3], [3.79, 0.0, 38.22], [3.79, 5.21, 35.76], [3.79, 2.6, 35.91], [3.78, 2.6, 33.25], [3.78, 5.21, 33.25], [3.78, 5.2, 30.65], [3.78, 2.6, 30.5], [3.79, 2.6, 27.83], [3.78, 5.06, 28.35]], "largest_force_eV_per_A": 0.048}, "run_times": ["structure search with the learned potential PET-MAD and D3 (68 atoms): 148 s on 16 vCPUs (AMD EPYC).", "r²SCAN+rVV10 potentials and edges of a bulk crystal in our DFT code (24 atoms): 12 s on 16 vCPUs (Intel Xeon).", "HSE06 band edges of a bulk crystal in our DFT code (24 atoms): 25 s on 60 vCPUs (AMD EPYC).", "r²SCAN+rVV10 relaxation of a slab in our DFT code, 2 runs (20 to 68 atoms): 251 to 1,297 s each on 16 vCPUs (AMD EPYC, Intel Xeon).", "r²SCAN+rVV10 single point of a slab in our DFT code, 2 runs (20 to 68 atoms): 37 to 434 s each on 16 vCPUs (AMD EPYC).", "r²SCAN+rVV10 relaxation of a slab in our DFT code (48 atoms): 52 s on 16 vCPUs (AMD EPYC).", "r²SCAN+rVV10 single point of a slab in our DFT code (48 atoms): 57 s on 16 vCPUs (AMD EPYC)."]}